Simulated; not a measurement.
{"reaction": "IrCl(CO)3 + Si2H6 → Ir(SiH3)2Cl(CO)3", "what": "Oxidative addition in the gas: the metal inserts into the Si–SiH3 bond of Si2H6.", "about": "One reaction of two uncharged molecules in the gas. The first is a precursor for atomic layer or chemical vapour deposition, a fragment of one or the product of its earlier exchanges, and the other a co-reactant, etchant, by-product or radical that it may meet. Such reactions run where doses overlap, and are only analogues of those on a surface. The reaction was listed by rule, so the same pair may react faster in another way, and its molecules may never have been made. Each is taken as a monomer, though some, such as BH3 and many of Al's, dimerise. Formulas show which atoms are joined, and no multiple bonds.", "method": {"program": "PySCF 2.15.1, in Gaussian basis sets with density fitting. Elements beyond Kr have scalar-relativistic core potentials, and lighter ones no relativity.", "search": "The learned potential OrbMol-v2 searched each molecule's shapes, conformers and spins. It sought the path from random guesses with the bonds half made, and by drawing the free molecules together, and followed each saddle down on both sides. Isomers of one complex are taken to interconvert freely.", "structures": "The lowest few forms of each molecule and the lowest path's saddles were relaxed in ωB97X-D3(BJ), in def2-TZVP with def2-SVP on C and H. So were that path's intermediates, and the reactants' complex and the deepest one where the potential binds them by over 34 kJ/mol, in one whole spin. That functional also gave the harmonic vibrations (by finite differences), the dipoles, the Mayer bond orders and the Hirshfeld charges, whose free atoms are spherical, spin-restricted Hartree–Fock ones.", "energies": "Single points on those structures in def2-TZVPD, with no counterpoise correction. ωB97M-V is the main method, and each molecule has the spin that is lowest in it. Open shells are unrestricted, and so is a singlet saddle, pair's complex or molecule with a partly filled d shell, where ωB97X-D3(BJ) finds that lower. Those states were tested for stability only in that functional, from which the others start. The d⁰ molecules of Cr, Ru and Os were tested too, unless a doubt says otherwise, but are taken as open shells only where all four functionals prefer that by 8 kJ/mol or more, since exact exchange favours it. Other singlet molecules are restricted and untested. r²SCAN has no exact exchange, and usually puts barriers too low. Spin–orbit coupling is left out, but for the levels of free O, OH and halogen atoms, which are from separate first-order PBE0 runs in our DFT code.", "CCSD(T)": "On restricted Hartree–Fock orbitals with a frozen core, in def2-TZVPP, plus MP2's change on going to def2-QZVPP. It isn't extrapolated to a complete basis. Transition metals' outer s and p shells, and the d shells of Ga to Br and In to I, are correlated in these valence bases with no counterpoise correction, which overbinds their saddles and complexes (by up to 26 kJ/mol, or 39%, in a few tests in MP2).", "thermal_terms": "Ideal gases at 1 bar, of rigid rotors with unscaled harmonic vibrations, each in one conformer. The entropy of modes under about 100 cm⁻¹ is damped by Grimme's formula. All the methods share these terms.", "rates": "Transition-state theory from the free reactants over each saddle, with Eckart's tunnelling. That is in series with their meeting, as hard spheres 5 Å across, and with the products' parting, by detailed balance with such a meeting (or for a single product, with its falling apart at kT/h). They're forward rates, in the limit of high pressure, with any complex in a steady state. An error of 10 kJ/mol changes one eightfold at 300 °C. The shared entropies' error can be tenfold too, and isn't in the spread."}, "known_errors": ["Against measurements on small molecules, ωB97M-V missed three of our five marks. Its reaction enthalpies are off by 7 kJ/mol on average (8%) in 27 cases with no transition metal, which passed, and by 20 (24%) in 14 with one, which missed. Its 16 rates of abstraction are off threefold on average, which passed. Its 12 other rates are off twentyfold, and their changes between like cases by 106%, which missed. The worst are its only two of transition metals: Ti(NMe2)4 with NH3 is ten million times too slow, for no known reason, and Fe(CO)4 with H2, which changes spin, 20,000 times too fast. Its 20 activation energies are off by 7 kJ/mol (42%), which missed. In that order CCSD(T), which lacks that Ti case, is off by 6%, 16%, elevenfold, eightfold and 21%. Four more cases have no calculated rate. Nearly all the rates are of silanes and germanes, and none is of Mo, W, Ru, Rh or Ir, nor of an exchange between centres, a silylation, an addition to an oxo or a transfer of O.", "In 47 random cases with a rate, most of them small, a separate search from other random starts gave one over ten times higher in 1 (2%), by 300,000 times, and over ten times lower in 2.", "DFT refines only the potential's lowest saddle for a stage, unless that fails. "], "molecules": {"IrCl(CO)3": {"spin": "singlet", "charges_e": ["Ir -0.00"], "dipole_D": 2.78, "symmetry_number": 2}, "Si2H6": {"spin": "singlet", "reacting_bonds": ["Si–Si 2.33 Å, order 0.95"], "charges_e": ["Si +0.20"], "dipole_D": 0.0, "symmetry_number": 6}, "Ir(SiH3)2Cl(CO)3": {"spin": "singlet", "reacting_bonds": ["Ir–Si 2.39 Å, order 0.77", "Ir–Si 2.43 Å, order 0.67"], "charges_e": ["Ir +0.02"], "dipole_D": 3.19, "symmetry_number": 1}}, "the_parted_bond_in_the_product": "Si–Si 3.32 Å, order 0.07", "reaction_enthalpy_at_298_K_kJ_mol": {"ωB97M-V": -110.2, "PW6B95-D3(BJ)": -85.6, "PBE0-D3(BJ)": -96.4, "r²SCAN-D4": -89.3, "CCSD(T)": -98.1, "range": "24.6 kJ/mol, 26% of their mean size", "signs": "agree"}, "of_which_zero_point_kJ_mol": 8.4, "reaction_entropy_at_298_K_J_mol_K": -165.6, "ωB97M-V_reaction_free_energy_at_1_bar_kJ_mol": {"100 °C": -47.8, "200 °C": -30.4, "300 °C": -13.2, "400 °C": 4.0}, "paths": [{"whole_spin": "singlet", "tries": 128, "path": "The lowest found. A lower one may exist.", "stages": [{"saddle_between": "the reactants' complex and the product, by descents in DFT", "imaginary_mode_cm-1": "190i", "enthalpy_over_the_free_reactants_at_298_K_kJ_mol": {"ωB97M-V": 41.3, "PW6B95-D3(BJ)": 38.9, "PBE0-D3(BJ)": 33.7, "r²SCAN-D4": 34.8, "CCSD(T)": 47.6, "range": "13.9 kJ/mol, 35% of their mean size", "signs": "agree"}, "of_which_zero_point_kJ_mol": 5.4, "entropy_at_298_K_J_mol_K": -167.6, "parting": ["Si–Si 2.39 Å, order 0.93"], "forming": ["Ir–Si 2.89 Å, order 0.14", "Ir–Si 2.91 Å, order 0.11"], "charge_on_the_first_reactants_atoms_e": 0.05, "structure_Å": "Ir 0.00 0.00 0.00; C 0.54 1.14 -1.47; O 0.94 1.76 -2.33; C 0.59 -1.37 1.24; O 1.02 -2.19 1.90; C 0.20 1.36 1.28; O 0.31 2.19 2.05; Cl -0.25 -1.71 -1.61; Si -2.49 1.22 -0.83; H -1.94 2.46 -0.23; H -3.97 1.38 -0.79; H -2.11 1.12 -2.26; Si -2.77 -0.83 0.36; H -3.56 -1.47 -0.72; H -3.67 -0.32 1.43; H -1.95 -1.88 0.99"}]}], "rates": {"°C": [100, 200, 300, 400], "log10_rate_constant_cm3_per_molecule_and_s": {"ωB97M-V": [-21.0, -19.7, -18.8, -18.1], "PW6B95-D3(BJ)": [-20.7, -19.4, -18.6, -17.9], "PBE0-D3(BJ)": [-19.9, -18.8, -18.1, -17.5], "r²SCAN-D4": [-20.1, -19.0, -18.2, -17.6], "CCSD(T)": [-21.9, -20.4, -19.3, -18.6], "range": [2.0, 1.6, 1.2, 1.1]}, "ωB97M-V_log10_chance_per_collision": [-11.5, -10.2, -9.3, -8.7], "ωB97M-V_limited_at_300_°C_by": "a saddle", "ωB97M-V_tunnelling_factor_at_the_highest_saddle": [1.0, 1.0, 1.0, 1.0]}, "doubts": ["A single product has to lose its energy in collisions, so at a reactor's low pressure the rate can be far lower, or the product may fall apart in another way."], "run_times": ["search over shapes, conformers and spins, with the learned potential OrbMol-v2, 3 runs (8 to 16 atoms): 16 to 96 s each on 4 vCPUs (AMD EPYC, Intel Xeon).", "ωB97X-D3(BJ) relaxations and vibrations, and single points in four functionals, in PySCF, 2 runs (8 to 16 atoms): 1,721 to 3,676 s each on 16 vCPUs (AMD EPYC, Intel Xeon).", "ωB97X-D3(BJ) relaxations and vibrations, and single points in four functionals, in PySCF (8 atoms): 60 s on 4 vCPUs (AMD EPYC).", "search for a reaction's path, with the learned potential OrbMol-v2, 2 runs (16 atoms): 336 to 384 s each on 16 vCPUs (AMD EPYC, Intel Xeon).", "ωB97X-D3(BJ) saddle search and vibrations, and single points in four functionals, in PySCF (16 atoms): 2,380 s on 16 vCPUs (AMD EPYC).", "CCSD(T) in a triple-zeta basis, and MP2 in that and a quadruple-zeta one, in PySCF, 2 runs (16 atoms): 3,794 to 8,096 s each on 32 vCPUs (AMD EPYC).", "CCSD(T) in a triple-zeta basis, and MP2 in that and a quadruple-zeta one, in PySCF (8 atoms): 1,254 s on 16 vCPUs (AMD EPYC).", "CCSD(T) in a triple-zeta basis, and MP2 in that and a quadruple-zeta one, in PySCF (8 atoms): 59 s on 4 vCPUs (AMD EPYC)."]}